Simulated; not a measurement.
{"material": "P-31m Ta₂N(11-2-1) on Fm-3m PbS(110)", "family": "metals on semiconductors and insulators", "design": {"substrate": "PbS", "film": "Ta2N", "fit": 1}, "method": "One abrupt interface between two stoichiometric slabs in vacuum, at 0 K, with the film strained to the substrate. Indices are on the axes of each space group's standard setting. Each crystal was relaxed beforehand in r²SCAN+rVV10 in VASP. The learned potential PET-MAD ranked its faces and endings, and with D3 chose the arrangement, and but for magnetic metals and some other magnets set the film's thinning and inner displacements and each slab's far face, which DFT holds as they are. r²SCAN+rVV10 in our DFT code (PAW, 480 eV, dipole correction) relaxed up to 6 Å on each side of the interface, and the same atoms of each slab alone, for up to three pairs of endings. The values are those of the pair with the highest work of separation less the cost of its two cuts, which is the potential's less what the bare slabs gain in DFT. Band edges are those of the unstrained bulk crystals in HSE06, plus any spin–orbit shift, lined up by the atoms' potentials in each slab's middle, and followed to the interface along any field there. The spin–orbit shifts of PbS are HSE06's own, on that build. They're how far the whole zone's edges move, against the mean potential, when the coupling is turned on.", "check_against_measurements": {"summary": "The barriers were compared with published measurements on 249 pairs, whatever face was measured and with a pair's two barriers related by its measured gap, and were 0.45 eV off for electrons and 0.53 for holes (root mean square), with the largest misses on wide gaps. Their differences between two substrates under one metal beat predicting none, though for electrons only narrowly without the gaps of over 5 eV, but those between two metals on one substrate didn't: they were 0.44 eV off against 0.38, though 70% of those measured at 0.2 eV or more had the right sign. The works were compared with those of 62 pairs, mostly from liquid drops on ceramics or glass and then raised by 28% (the median by which the solid metals' calculated surface energies exceed their liquids' measured surface tensions), and were 0.76 J/m² too high on average, most of all on nitrides, SiC and diamond, and their differences were worse than predicting none (1.04 against 0.54 J/m²). The dipole is unchecked. Where two metals' barriers were calculated to differ by 0.65 eV or more, the measured difference was typically a third of that, so a ranking of metals is the calculation's, and may not hold in real contacts. The 25 electron barriers that were calculated at 0.6 eV or less, with 1.5 eV or more for holes, were 0.5 eV too low on average. About a fifth of the library was added after this comparison: most of its magnets, ordered alloys and semimetals, every crystal of over 24 atoms, and those with Pr, Nd or a noble gas. Eleven electron barriers with those metals, seven of them Cr's, were then 0.77 eV off, or 0.43 without Cr on BN, which was 2.2 eV too low. Three more were stopped unfinished.", "properties": {"electron barrier": {"bar": "missed, with an error in a change of substrate of 0.63 eV, against a bar of 0.40 and 1.31 for predicting no change", "least_change_taken_as_resolved": "0.65 eV"}, "hole barrier": {"bar": "missed, with an error in a change of substrate of 0.80 eV, against a bar of 0.40 and 1.71 for predicting no change", "least_change_taken_as_resolved": "0.8 eV"}}, "failed": {"a barrier's change between two metals on one substrate": "an error of 0.44 eV, against a bar of 0.40 and 0.38 for predicting no change", "work of separation": "an error in a change of 1.04 J/m², against a bar of 0.45 and 0.54 for predicting no change"}}, "known_limit": "Against measurements of liquid metals on crystals with a gap, this method's works of separation did worse than predicting no change. They are those of ideal, clean faces, and can be many times the measured ones, above all on diamond, SiC and nitrides. Our DFT code often warns that a k-mesh, which is shifted off Γ, lacks the crystal's symmetry. For 107 bulk crystals with that warning, the HSE06 gaps were within 0.1 eV of VASP's. Its effect on the slabs is untested.", "warnings": ["Nothing tests how far the two crystals would react in time, or whether this interface could be grown. Other faces, endings or oxygen contents can give very different values."], "caution": "Some of these results are doubtful; see the notes after them.", "substrate": {"formula": "PbS", "space_group": "Fm-3m", "lattice_lengths_A": [5.944, 5.944, 5.944], "face": "(110)", "cells_in_the_ending": 1, "outer_planes_before_relaxing": "PbS, PbS at 2.1 Å", "on_the_relaxed_bare_face": "each element's outermost atom lies at a depth of 0.0 Å for Pb and 0.1 Å for S", "hse06_gap_eV": 0.3, "r2scan_rvv10_gap_without_spin_orbit_coupling_eV": 0.59, "spin_orbit_coupling_included": true, "bare_ionisation_energy_eV": 4.57, "bare_electron_affinity_eV": 4.27}, "film": {"formula": "Ta2N", "space_group": "P-31m", "lattice_lengths_A": [5.279, 5.279, 4.923], "face": "(11-2-1)", "cells_in_the_ending": 1, "outer_planes_before_relaxing": "Ta₃N₂, Ta₃ at 0.4 Å, N at 1.3 Å, Ta₃N₂ at 2.4 Å", "on_the_relaxed_bare_face": "each element's outermost atom lies at a depth of 0.0 Å for N and 0.2 Å for Ta", "note": "The lattice lengths are the unstrained crystal's, and the bare levels the strained film's.", "bare_work_function_eV": 4.3}, "fit": "2 cells of Ta₂N(11-2-1) on 4 of PbS(110), with [1-21-3] along [1-1-2], in 99.9 Å² and 178 atoms; the film is strained by +1.5% and −3.6% in the plane and +1.0% along its normal", "values": {"electron_barrier_eV": null, "hole_barrier_eV": null, "work_of_separation_J_per_m2": 2.14, "shortest_distance_across_A": 2.44, "interface_dipole_eV": null}, "standard_errors": {"electron_barrier_eV": null, "hole_barrier_eV": null, "interface_dipole_eV": null}, "definitions": {"electron_barrier_eV": "The substrate's conduction edge less the Fermi level.", "hole_barrier_eV": "The Fermi level less the substrate's valence edge.", "work_of_separation_J_per_m2": "The energy to part the interface into two relaxed slabs, with the film still strained.", "shortest_distance_across_A": "The shortest distance between an atom of the substrate and one of the film.", "interface_dipole_eV": "How far joining raises the film's levels against the substrate's, from where a common vacuum level puts them.", "standard_errors": "Rough allowances for tied endings, a field in a slab, charge in r²SCAN's bands or a semimetal's gap on the k-mesh. They aren't statistical, and leave out the method's own error."}, "search": ["the learned potential PET-MAD, with D3's dispersion, relaxed 32 placings of 2 pairs of endings, and has a work of separation of 2.41 J/m² for this one", "PbS ends, before relaxing and in one cell of its face, in PbS, PbS at 2.1 Å", "Ta₂N ends, before relaxing and in one cell of its face, in Ta₃N₂, Ta₃ at 0.4 Å, N at 1.3 Å, Ta₃N₂ at 2.4 Å"], "other_endings": null, "bonding": "shortest distance across 2.44 Å (Ta–S, the film's atom first); contacts within 1.17 times their covalent radii and 0.7 Å of both atoms' shortest: Ta–S 13.0 per nm² at 2.44–2.60 Å, Ta–Pb 8.0 per nm² at 2.87–3.18 Å", "structure": {"cell_A": [[4.203, 5.944, 0.0], [-12.61, 5.944, 0.0], [0.0, 0.0, 48.0]], "symbols": "Pb S Pb S Pb S Pb S Pb S Pb S Pb S Pb S Pb S Pb S Pb S Pb S Pb S Pb S Pb S Pb S Pb S Pb S Pb S Pb S Pb S Pb S Pb S Pb S Pb S Pb S Pb S Pb S Pb S Pb S Pb S Pb S Pb S Pb S Pb S Pb S Pb S Pb S Pb S Pb S Pb S Pb S Pb S Pb S N Ta Ta Ta N N Ta Ta Ta N Ta Ta Ta N N Ta Ta Ta N Ta Ta Ta N N Ta Ta Ta N Ta Ta Ta N N Ta Ta Ta N Ta Ta Ta N N Ta Ta Ta N Ta Ta Ta N N Ta Ta Ta N Ta Ta Ta N N Ta Ta Ta N Ta Ta Ta N N Ta Ta Ta N Ta Ta Ta N N Ta Ta Ta N Ta Ta Ta N N Ta Ta Ta", "substrate_atoms": 88, "positions_from_the_learned_potential_A": [[-8.41, 6.17, 7.05], [-8.41, 8.83, 7.13], [-6.31, 8.96, 8.97], [-6.3, 5.98, 8.9], [-8.41, 6.03, 11.27], [-8.4, 8.81, 11.3], [-6.3, 8.92, 13.29], [-6.3, 5.94, 13.29], [-8.41, 5.94, 15.4], [-8.41, 8.92, 15.4], [-6.3, 8.92, 17.5], [-6.3, 5.94, 17.5], [-8.41, 5.94, 19.6], [-8.41, 8.92, 19.6], [-6.3, 8.92, 21.7], [-6.3, 5.94, 21.7], [-8.46, 5.97, 23.81], [-8.44, 8.94, 24.03], [-6.26, 8.6, 25.89], [-6.45, 5.89, 25.78], [-8.5, 4.9, 27.72], [-9.95, 7.67, 29.18], [-4.2, 6.17, 7.05], [-4.21, 8.83, 7.13], [-6.31, 3.02, 8.97], [-2.1, 5.98, 8.9], [-4.2, 6.03, 11.27], [-4.2, 8.81, 11.3], [-6.3, 2.97, 13.29], [-2.1, 5.94, 13.29], [-4.2, 5.94, 15.4], [-4.2, 8.92, 15.4], [-6.3, 2.97, 17.5], [-2.1, 5.94, 17.5], [-4.2, 5.94, 19.6], [-4.2, 8.92, 19.6], [-6.3, 2.97, 21.7], [-2.1, 5.94, 21.7], [-4.18, 5.92, 23.83], [-4.21, 8.92, 23.86], [-2.07, 8.85, 25.81], [-2.1, 6.13, 25.72], [-3.84, 4.62, 28.34], [-6.39, 7.22, 28.9], [0.0, 0.22, 7.05], [-0.0, 2.88, 7.13], [2.1, 3.02, 8.97], [-10.51, 5.98, 8.9], [-0.0, 0.08, 11.27], [0.0, 2.87, 11.3], [2.1, 2.97, 13.29], [-10.51, 5.94, 13.29], [0.0, 0.0, 15.4], [0.0, 2.97, 15.4], [-10.51, 8.92, 17.5], [-10.51, 5.94, 17.5], [0.0, 0.0, 19.6], [0.0, 2.97, 19.6], [2.1, 2.97, 21.7], [-10.51, 5.94, 21.7], [4.17, 5.96, 23.96], [0.06, 2.99, 24.04], [-10.44, 8.9, 26.09], [-10.46, 6.1, 25.9], [-7.74, 10.6, 28.08], [-0.49, 2.32, 28.75], [0.0, 6.17, 7.05], [-4.21, 2.88, 7.13], [-2.1, 3.02, 8.97], [2.1, 5.98, 8.9], [-0.0, 6.03, 11.27], [-4.2, 2.87, 11.3], [-2.1, 2.97, 13.29], [2.1, 5.94, 13.29], [0.0, 5.94, 15.4], [-4.2, 2.97, 15.4], [-2.1, 2.97, 17.5], [2.1, 5.94, 17.5], [0.0, 5.94, 19.6], [-4.2, 2.97, 19.6], [-2.1, 2.97, 21.7], [2.1, 5.94, 21.7], [0.07, 5.92, 23.92], [-4.13, 2.98, 23.9], [-2.08, 2.82, 25.92], [2.14, 6.04, 25.89], [-0.58, 5.25, 28.05], [-1.87, 8.25, 28.8], [-6.4, 3.81, 40.95], [-10.96, 7.3, 40.12], [-6.02, 10.3, 40.0], [-5.32, 7.26, 40.05], [-9.18, 6.22, 40.12], [-9.87, 9.16, 40.17], [-8.12, 8.09, 39.7], [-8.8, 11.07, 39.87], [-7.38, 5.16, 39.83], [-6.28, 8.6, 38.77], [-4.43, 9.15, 37.88], [-10.01, 9.14, 37.83], [-9.32, 6.19, 37.82], [-8.95, 11.05, 37.66], [-7.55, 5.08, 37.67], [-5.77, 4.0, 37.48], [-6.49, 6.96, 37.45], [-7.2, 9.95, 37.46], [-10.29, 7.5, 36.46], [-8.49, 8.01, 35.48], [-7.8, 5.03, 35.48], [3.41, 5.04, 35.49], [-6.71, 6.92, 35.27], [-7.43, 9.89, 35.29], [-5.65, 8.8, 35.11], [-10.54, 5.83, 35.11], [-4.93, 5.84, 35.1], [-3.83, 9.33, 34.15], [-6.24, 3.92, 33.11], [-7.63, 9.83, 33.12], [-6.94, 6.89, 33.1], [-10.78, 5.79, 32.9], [-5.17, 5.79, 32.9], [-9.69, 7.65, 32.76], [-4.09, 7.68, 32.81], [-9.0, 4.7, 32.8], [-7.87, 8.18, 31.72], [-6.04, 8.77, 30.77], [-5.33, 5.84, 30.72], [-10.93, 5.75, 30.75], [-4.21, 7.69, 30.65], [-9.14, 4.61, 30.61], [-7.37, 3.56, 30.54], [-8.14, 6.43, 30.43], [-8.91, 9.54, 30.52], [-0.09, 0.84, 40.95], [-4.66, 4.33, 40.12], [0.28, 7.32, 40.0], [0.98, 4.28, 40.05], [-2.88, 3.25, 40.12], [-3.57, 6.19, 40.17], [-1.81, 5.11, 39.7], [-2.5, 8.1, 39.87], [-1.07, 2.19, 39.83], [0.03, 5.62, 38.77], [1.88, 6.18, 37.88], [-3.7, 6.17, 37.83], [-3.02, 3.22, 37.82], [-2.65, 8.08, 37.66], [-1.25, 2.11, 37.67], [0.54, 1.03, 37.48], [-0.19, 3.99, 37.45], [-0.89, 6.98, 37.46], [-3.98, 4.53, 36.46], [-2.18, 5.04, 35.48], [-1.49, 2.06, 35.48], [-2.89, 8.01, 35.49], [-0.4, 3.95, 35.28], [-1.12, 6.92, 35.29], [0.66, 5.82, 35.09], [-4.23, 2.86, 35.11], [1.38, 2.86, 35.09], [2.47, 6.34, 34.13], [0.05, 0.91, 33.1], [-1.36, 6.87, 33.13], [-0.66, 3.88, 33.14], [-4.47, 2.81, 32.93], [1.12, 2.79, 32.92], [-3.39, 4.69, 32.77], [2.2, 4.68, 32.77], [-2.7, 1.71, 32.78], [-1.58, 5.19, 31.76], [0.28, 5.74, 30.93], [0.98, 2.77, 30.77], [-4.63, 2.73, 30.8], [2.01, 4.72, 30.48], [-2.9, 1.61, 30.55], [-1.11, 0.58, 30.41], [-1.88, 3.5, 30.46], [-2.53, 6.52, 30.42]], "relaxed_positions_A": [[-8.41, 6.17, 7.05], [-8.41, 8.83, 7.13], [-6.31, 8.96, 8.97], [-6.3, 5.98, 8.9], [-8.41, 6.03, 11.27], [-8.4, 8.81, 11.3], [-6.3, 8.92, 13.29], [-6.3, 5.94, 13.29], [-8.41, 5.94, 15.4], [-8.41, 8.92, 15.4], [-6.3, 8.92, 17.5], [-6.3, 5.94, 17.5], [-8.41, 5.94, 19.6], [-8.41, 8.92, 19.6], [-6.3, 8.92, 21.7], [-6.3, 5.94, 21.7], [-8.43, 5.94, 23.79], [-8.45, 8.97, 23.98], [-6.28, 8.69, 25.87], [-6.43, 5.93, 25.82], [-8.44, 4.99, 27.57], [-10.05, 7.55, 29.18], [-4.2, 6.17, 7.05], [-4.21, 8.83, 7.13], [-6.31, 3.02, 8.97], [-2.1, 5.98, 8.9], [-4.2, 6.03, 11.27], [-4.2, 8.81, 11.3], [-6.3, 2.97, 13.29], [-2.1, 5.94, 13.29], [-4.2, 5.94, 15.4], [-4.2, 8.92, 15.4], [-6.3, 2.97, 17.5], [-2.1, 5.94, 17.5], [-4.2, 5.94, 19.6], [-4.2, 8.92, 19.6], [-6.3, 2.97, 21.7], [-2.1, 5.94, 21.7], [-4.17, 5.9, 23.84], [-4.26, 8.92, 23.83], [-2.11, 8.84, 25.78], [-2.11, 6.09, 25.81], [-3.88, 4.58, 28.36], [-6.4, 7.27, 28.89], [0.0, 0.22, 7.05], [-0.0, 2.88, 7.13], [2.1, 3.02, 8.97], [-10.51, 5.98, 8.9], [-0.0, 0.08, 11.27], [0.0, 2.87, 11.3], [2.1, 2.97, 13.29], [-10.51, 5.94, 13.29], [0.0, 0.0, 15.4], [0.0, 2.97, 15.4], [-10.51, 8.92, 17.5], [-10.51, 5.94, 17.5], [0.0, 0.0, 19.6], [0.0, 2.97, 19.6], [2.1, 2.97, 21.7], [-10.51, 5.94, 21.7], [4.18, 5.95, 23.93], [0.05, 3.0, 24.0], [-10.46, 8.91, 26.0], [-10.39, 6.09, 25.81], [-7.74, 10.62, 28.19], [-0.6, 2.15, 28.76], [0.0, 6.17, 7.05], [-4.21, 2.88, 7.13], [-2.1, 3.02, 8.97], [2.1, 5.98, 8.9], [-0.0, 6.03, 11.27], [-4.2, 2.87, 11.3], [-2.1, 2.97, 13.29], [2.1, 5.94, 13.29], [0.0, 5.94, 15.4], [-4.2, 2.97, 15.4], [-2.1, 2.97, 17.5], [2.1, 5.94, 17.5], [0.0, 5.94, 19.6], [-4.2, 2.97, 19.6], [-2.1, 2.97, 21.7], [2.1, 5.94, 21.7], [0.05, 5.91, 23.94], [-4.14, 3.0, 23.87], [-2.12, 2.84, 25.93], [2.13, 6.01, 25.88], [-0.46, 5.12, 28.02], [-1.93, 8.22, 28.78], [-6.4, 3.8, 40.92], [-10.96, 7.3, 40.09], [-6.02, 10.29, 39.98], [-5.32, 7.25, 40.02], [-9.18, 6.22, 40.09], [-9.87, 9.16, 40.15], [-8.12, 8.08, 39.68], [-8.8, 11.06, 39.84], [-7.38, 5.16, 39.8], [-6.28, 8.59, 38.75], [-4.43, 9.15, 37.85], [-10.01, 9.14, 37.8], [-9.33, 6.19, 37.79], [-8.95, 11.04, 37.64], [-7.56, 5.08, 37.64], [-5.77, 4.0, 37.45], [-6.5, 6.96, 37.43], [-7.2, 9.95, 37.43], [-10.29, 7.49, 36.44], [-8.49, 8.01, 35.46], [-7.8, 5.03, 35.46], [3.41, 5.03, 35.46], [-6.72, 6.9, 35.24], [-7.42, 9.89, 35.25], [-5.65, 8.77, 35.09], [-10.54, 5.82, 35.09], [-4.94, 5.81, 35.07], [-3.85, 9.31, 34.12], [-6.25, 3.89, 33.12], [-7.68, 9.82, 33.1], [-6.98, 6.84, 33.08], [-10.8, 5.76, 32.92], [-5.18, 5.74, 32.89], [-9.7, 7.62, 32.73], [-4.09, 7.65, 32.77], [-9.01, 4.66, 32.77], [-7.9, 8.14, 31.7], [-6.06, 8.73, 30.81], [-5.36, 5.8, 30.7], [-10.98, 5.73, 30.78], [-4.24, 7.63, 30.67], [-9.19, 4.57, 30.57], [-7.41, 3.54, 30.5], [-8.16, 6.38, 30.37], [-8.98, 9.42, 30.48], [-0.09, 0.83, 40.92], [-4.66, 4.32, 40.09], [0.28, 7.32, 39.98], [0.98, 4.28, 40.02], [-2.88, 3.25, 40.09], [-3.57, 6.18, 40.15], [-1.81, 5.11, 39.68], [-2.5, 8.09, 39.84], [-1.08, 2.18, 39.8], [0.03, 5.62, 38.75], [1.88, 6.17, 37.85], [-3.71, 6.17, 37.8], [-3.02, 3.22, 37.79], [-2.65, 8.07, 37.64], [-1.25, 2.11, 37.64], [0.54, 1.02, 37.45], [-0.19, 3.99, 37.43], [-0.9, 6.98, 37.43], [-3.99, 4.52, 36.44], [-2.19, 5.04, 35.46], [-1.49, 2.06, 35.46], [-2.9, 8.0, 35.46], [-0.42, 3.93, 35.25], [-1.12, 6.91, 35.26], [0.65, 5.8, 35.09], [-4.24, 2.85, 35.08], [1.37, 2.84, 35.07], [2.45, 6.32, 34.11], [0.04, 0.9, 33.12], [-1.38, 6.84, 33.1], [-0.69, 3.85, 33.1], [-4.48, 2.79, 32.91], [1.11, 2.75, 32.91], [-3.4, 4.65, 32.73], [2.18, 4.65, 32.77], [-2.7, 1.67, 32.75], [-1.62, 5.15, 31.7], [0.25, 5.7, 30.93], [0.9, 2.7, 30.77], [-4.68, 2.7, 30.8], [1.96, 4.61, 30.52], [-2.95, 1.58, 30.56], [-1.16, 0.46, 30.45], [-1.91, 3.46, 30.41], [-2.56, 6.48, 30.39]], "largest_force_eV_per_A": 0.032}, "notes_on_the_results": {"warnings": ["Spin–orbit coupling may close or invert PbS's gap, so its edges may be out by a few tenths of an eV.", "The joined cell has rearranged, moving an atom of S in PbS by 2.9 Å, and another search could end elsewhere.", "The comparison with measurements had no search of the whole zone, and took every spin–orbit shift from r²SCAN, so it doesn't test how the edges of PbS are found here."], "why_null": "Values of electron_barrier_eV, hole_barrier_eV, interface_dipole_eV and other_endings that aren't known to be sound are left out."}, "run_times": ["structure search with the learned potential PET-MAD and D3 (178 atoms): 785 s on 16 vCPUs (AMD EPYC).", "r²SCAN+rVV10 potentials and edges of a bulk crystal in our DFT code (2 atoms): 5 s on 16 vCPUs (AMD EPYC).", "HSE06 band edges of a bulk crystal in our DFT code (2 atoms): 8 s on 16 vCPUs (AMD EPYC).", "r²SCAN+rVV10 relaxation of a slab in our DFT code, 5 runs (88 to 178 atoms): 89 to 3,168 s each on 16 vCPUs (AMD EPYC, Intel Xeon).", "r²SCAN+rVV10 single point of a slab in our DFT code, 2 runs (178 atoms): 258 to 353 s each on 60 vCPUs (AMD EPYC, Intel Xeon).", "r²SCAN+rVV10 single point of a slab in our DFT code, 3 runs (88 to 90 atoms): 55 to 99 s each on 16 vCPUs (AMD EPYC).", "HSE06 band edges of PbS, at listed points and over the zone, in our DFT code (2 atoms): 9 s on 16 vCPUs (AMD EPYC).", "HSE06 band edges of PbS over the zone, without and with spin–orbit coupling, each started from r²SCAN, in our DFT code (2 atoms): 54 s on 16 vCPUs (Intel Xeon)."]}